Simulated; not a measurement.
{"material": "P3m1 CuScS₂(11-20) on Fm-3m LaAs(100)", "family": "junctions of semiconductors and insulators", "design": {"substrate": "LaAs", "film": "CuScS2", "fit": 1}, "method": "Our DFT code. r²SCAN+rVV10 with PAW at 480 eV and a dipole correction, on two stoichiometric slabs that meet at one interface, in vacuum. A metal's slab is about 12 Å thick, and another's about 18 to 22 Å, or less in the densest crystals. The learned potential PET-MAD, with D3, thins the strained film, relaxes each slab's far face, and searches the placings of a few stored endings. It moves a magnetic metal, and some other magnets, only as a whole, and those thin as a usual metal does. For up to three pairs of endings, DFT then relaxes up to 6 Å on each side of the interface, with the rest of the film rigid, and the same atoms of each slab alone. The values are those of the pair with the highest work of separation less the cost of its two cuts, which is the potential's less what the bare slabs gain in DFT. Band edges are the unstrained bulk crystals' in HSE06, plus spin–orbit shifts from r²SCAN in VASP where an element is as heavy as Cu (in a magnet, only with Se, Br, Te or I). They are lined up by the atoms' potentials in each slab's middle, and followed to the interface along any field there. Where a metal's carriers enter r²SCAN's own bands, they are read just behind the relaxed atoms. The crystals were relaxed once beforehand in VASP's r²SCAN+rVV10, and PET-MAD ranked their faces.", "check_against_measurements": {"summary": "The valence offsets were compared with published measurements on 103 pairs, whatever face was measured, and the conduction offsets on 40, many of them derived from measured gaps. They were 0.91 and 0.93 eV off (root mean square). Half of the valence offsets were within 0.38 eV, but 19 missed by over 1 eV, and the worst by 3.9 eV. Sorted afterwards, those with a face that is said to be made neutral by a partly filled plane, or with a warning of a field, did no better than predicting no change, and those with a gap of over 6 eV were about 1.2 eV off. The work and the dipole are unchecked. About a fifth of the library was added after this comparison: most of its magnets, ordered alloys and semimetals, every crystal of over 24 atoms, and those with Pr, Nd or a noble gas.", "properties": {"valence offset": {"bar": "missed, with a mean error in a change of 0.92 eV, against a bar of 0.35 and 1.76 for predicting no change", "least_change_taken_as_resolved": "0.95 eV"}, "conduction offset": {"bar": "missed, with a mean error in a change of 0.70 eV, against a bar of 0.35 and 1.42 for predicting no change", "least_change_taken_as_resolved": "0.95 eV"}}}, "known_limit": "Our DFT code often warns that a k-mesh, which is shifted off Γ, lacks the crystal's symmetry. For 107 bulk crystals with that warning, the HSE06 gaps were within 0.1 eV of VASP's. Its effect on the slabs is untested.", "no_result": "LaAs has no gap in HSE06 with spin–orbit coupling.", "run_times": ["structure search with the learned potential PET-MAD and D3 (80 atoms): 112 s on 16 vCPUs (Intel Xeon).", "r²SCAN+rVV10 potentials and edges of a bulk crystal in our DFT code, 2 runs (2 to 4 atoms): 5 to 6 s each on 16 vCPUs (AMD EPYC).", "HSE06 band edges of a bulk crystal in our DFT code, 2 runs (2 to 4 atoms): 5 to 11 s each on 16 vCPUs (AMD EPYC, Intel Xeon)."]}